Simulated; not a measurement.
{"formula": "Sr3LaCu2O8", "space_group": "Amm2", "property": "plasma frequency and Fermi velocity", "method": {"name": "r²SCAN", "program": "The DFT code and BoltzTraP2 26.3.1", "known_error": "In our tests on 28 metals, its plasma frequencies missed the measured ones by 13% in the median and were mostly too high, most of all in the magnets Fe and FeSn, at 1.7 and 2.6 times the measured."}, "notes": ["BoltzTraP2 interpolated the bands from 522 irreducible k-points. The sums over the Fermi surface are at 300 K, without spin–orbit coupling. The plasma frequency is Drude's, unscreened. All electrons are taken to have one mean free path λ, which isn't calculated. Correlations that make electrons heavier are left out."], "caution": "The crystal's structure or ground state is in some doubt; see the notes after the results.", "values": {"plasma_frequency_eV": 3.45, "rms_fermi_velocity_1e5_m_per_s": 5.96, "resistivity_times_mean_free_path_1e-16_ohm_m2": 25.2, "lowest_plasma_frequency_eV": 0.86, "highest_plasma_frequency_eV": 4.25, "resistivity_times_mean_free_path_along_best_axis_1e-16_ohm_m2": 16.7, "resistivity_times_mean_free_path_along_worst_axis_1e-16_ohm_m2": 299}, "structure": {"cell": {"a": 5.446, "b": 5.45, "c": 12.276}, "sites": [["Sr", "2a", 0, 0, 0], ["Sr", "2a", 0, 0, 0.2795], ["Sr", "2b", 0.5, 0, 0.4963], ["La", "2b", 0.5, 0, 0.7763], ["Cu", "2a", 0, 0, 0.637], ["Cu", "2b", 0.5, 0, 0.1363], ["O", "2a", 0, 0, 0.4804], ["O", "2a", 0, 0, 0.7971], ["O", "2b", 0.5, 0, 0.296], ["O", "2b", 0.5, 0, 0.9719], ["O", "8f", 0.2543, 0.2465, 0.6405]], "relaxed_in": "r²SCAN", "starting_structure": "a guess, made by putting other elements into another crystal's structure, and relaxing or resizing it with learned potentials"}, "ground_state": {"method": "r²SCAN", "program": "dft", "energy_above_hull_meV_per_atom": 11, "magnetic_order": "none"}, "notes_on_the_results": {"notes": ["The plasma frequency is 4.25 eV along b, 4.10 along a and 0.86 along c, with a root mean square of 3.45. On their own k-mesh, these sums have 0.17 states per eV and atom at the Fermi level.", "The resistivity times λ is 16.7 × 10⁻¹⁶ Ω m² along b, 18.0 along a and 299 along c, with a harmonic mean of 25.2.", "The remaining notes are on the crystal's structure and ground state.", "By the formula's charges, there are holes on its Cu or its anions, which r²SCAN may spread too far. So the real crystal may have moments or a gap, as most other salts with such holes do in our calculations."]}, "run_times": {"this_property": ["r²SCAN single point with band energies, 5 runs (14 atoms, 256 k-points): from 17 s (bands at 80 k-points) to 44 s (bands at 522 k-points) on 16 vCPUs (AMD EPYC), summing to 2.4 min.", "BoltzTraP2, band interpolation and Boltzmann transport, 3 runs (14 atoms): from 4 s (3 bands, 80 irreducible k-points) to 6 s (4 bands, 522 irreducible k-points) on 4 vCPUs (AMD EPYC), summing to 14 s.", "Together these used 40 vCPU-minutes."]}}